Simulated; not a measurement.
{"property": "wetting of a surface by a metal: the energies of its first pseudomorphic layers", "metal": "Ru", "substrate": "Rh(111)", "series": ["Whole layers on Rh(111), by the metal", "Whole layers of Ru, by the substrate"], "slab": "The slab was cut from the bulk crystal, and its lowest 2 atoms are held. Its cell has 8 atoms.", "method": "Plane-wave PAW DFT, with a dipole correction, a 18×18 k-mesh and 0.15 eV of Gaussian smearing, from which the energies are extrapolated to none. r²SCAN+rVV10 (cutoff 450 eV) chose the structures. PBEsol (420 eV), rev-vdW-DF2 (420 eV) and RPBE (420 eV) relaxed those again wherever they give a value, with no wider search. Each of these has its own lattice constant. In the DFT code each final energy had a search for lower electronic states with collinear spins, which doesn't try every magnetic order. There is no spin–orbit, zero-point or thermal term, and no vibrations were calculated. The free atom is in each method's lowest state, which needn't be the real atom's.", "search": "Each layer has one atom in the face's smallest cell. It was relaxed from each deep hollow of the best stack so far. Each method then relaxed the best again from a shifted start with no symmetry, while the other places may be saddles. The buried layer began as the first, with its atom and the substrate's top one swapped. The face's smallest cell allows nothing with a longer period, such as a slightly denser or looser layer, a dislocation, a ripple, or an alloy or antiferromagnetic order within a layer, any of which could lie lower. The clean face is unreconstructed too, which favours wetting where the real one reconstructs.", "definitions": "A layer's energy is the best stack's with it less the best without it, for each atom, over the unstrained bulk metal. If the first is negative, a whole layer is lower than large islands on this bare surface, so the metal wets it in equilibrium. If it's positive, this pseudomorphic layer alone doesn't wet.", "known_errors": "This method missed our own mark against measurements. In r²SCAN+rVV10 the first layer's sign gave the observed growth in 29 of 35 pairs, and wrongly said 'wets' in 1 and 'does not wet' in 5, while guessing that metals alone are wetted gets 29. Most of the latter misses are cobalt's. Real growth needn't be in equilibrium, and no nitride or carbide was among those pairs. On twelve of their own faces, metals' layers, which should be zero, were within 0.04 eV of it (about 1% of their cohesive energies). The smallest cell can hold a layer that isn't stable. Growing a stack layer by layer can miss a lower one. ", "doubts": ["Some of these results are doubtful; see the notes after them."], "layers'_energies_over_the_bulk_metal_eV": {"layer 1": {"r²SCAN+rVV10": 0.33, "PBEsol": 0.33, "rev-vdW-DF2": 0.32, "RPBE": 0.34}, "layer 2": {"r²SCAN+rVV10": -0.1, "PBEsol": -0.11, "rev-vdW-DF2": -0.1, "RPBE": -0.11}, "layer 3": {"r²SCAN+rVV10": -0.04, "PBEsol": -0.03, "rev-vdW-DF2": -0.04, "RPBE": -0.04}}, "agreement_on_the_sign": {"layer 1": "all 4 methods agree", "layer 2": "all 4 methods agree", "layer 3": "too close to tell, as a value is within 0.04 eV of zero"}, "first_layer's_change_of_the_surface_energy_J_per_m2": {"r²SCAN+rVV10": 0.85, "PBEsol": 0.85, "rev-vdW-DF2": 0.83, "RPBE": 0.84}, "first_layer's_binding_against_free_atoms_eV": {"r²SCAN+rVV10": 6.34, "PBEsol": 7.44, "rev-vdW-DF2": 6.84, "RPBE": 5.64}, "first_layer_buried_under_the_substrate's_top_layer_over_lying_on_it_eV": {"r²SCAN+rVV10": -0.34, "PBEsol": -0.34, "rev-vdW-DF2": -0.34, "RPBE": -0.35}, "free_atom's_unpaired_electrons": {"r²SCAN+rVV10": 4.0, "PBEsol": 4.0, "rev-vdW-DF2": 4.0, "RPBE": 4.0}, "bulk_metal_cohesive_energy_eV": {"r²SCAN+rVV10": 6.67, "PBEsol": 7.77, "rev-vdW-DF2": 7.16, "RPBE": 5.98}, "in_r²SCAN+rVV10": {"surface_cell_ang": [[2.679, 0.0], [1.339, 2.32]], "bulk_metal": "hcp, with a = 2.697 Å and c = 4.253 Å", "principal_strains_of_the_layers_percent": {"against its own hcp (0001)": [-0.7, -0.7]}, "clean_slab": {"work_function_eV": 5.24}, "with 1 layer": {"neighbours_beneath_from_the_first_layer_up": ["3 Rh at 2.60 Å, and straight above Rh at a depth of 6.51 Å"], "top_layer's_other_places_over_this_one_eV": {"3 Rh at 2.61 Å, and straight above Rh at a depth of 4.31 Å": 0.04}, "bader_charges_from_the_first_layer_up_e": [0.03], "Hirshfeld_moments_from_the_first_layer_up_muB": [0.0], "top_layer's_d_band_centre_within_-10_to_8_eV_of_the_Fermi_level_eV": -1.58, "work_function_eV": 5.31, "atoms_ang": ["Rh 1.339 0.773 2.000", "Rh 2.679 1.547 4.187", "Rh 0.000 0.000 6.353", "Rh 1.339 0.773 8.552", "Rh 2.678 1.546 10.738", "Rh 0.000 0.000 12.924", "Rh 1.339 0.773 15.116", "Rh 2.678 1.546 17.337", "Ru 4.018 2.319 19.429"]}, "with 2 layers": {"neighbours_beneath_from_the_first_layer_up": ["3 Rh at 2.66 Å, and straight above Rh at a depth of 6.57 Å", "3 Ru at 2.56 Å, and straight above Rh at a depth of 4.20 Å"], "top_layer's_other_places_over_this_one_eV": {"3 Ru at 2.57 Å, and straight above Rh at a depth of 6.47 Å": 0.06}, "bader_charges_from_the_first_layer_up_e": [0.12, -0.05], "Hirshfeld_moments_from_the_first_layer_up_muB": [0.01, 0.01], "top_layer's_d_band_centre_within_-10_to_8_eV_of_the_Fermi_level_eV": -1.72, "work_function_eV": 5.13, "atoms_ang": ["Rh 1.339 0.773 2.000", "Rh 2.679 1.547 4.187", "Rh 0.000 0.000 6.355", "Rh 1.339 0.772 8.553", "Rh 2.678 1.544 10.739", "Rh -0.001 -0.003 12.924", "Rh 1.338 0.769 15.110", "Rh 2.677 1.541 17.331", "Ru 4.016 2.313 19.493", "Ru 6.694 3.859 21.528"]}, "with 3 layers": {"neighbours_beneath_from_the_first_layer_up": ["2 Rh at 2.66 Å and 1 Rh at 2.67 Å, and straight above Rh at a depth of 6.57 Å", "3 Ru at 2.61 Å, and straight above Rh at a depth of 4.28 Å", "3 Ru at 2.57 Å, and straight above Ru at a depth of 4.16 Å"], "top_layer's_other_places_over_this_one_eV": {"2 Ru at 2.60 Å and 1 Ru at 2.61 Å, and straight above Rh at a depth of 8.63 Å": 0.22}, "bader_charges_from_the_first_layer_up_e": [0.06, 0.08, -0.06], "Hirshfeld_moments_from_the_first_layer_up_muB": [0.0, 0.0, 0.0], "top_layer's_d_band_centre_within_-10_to_8_eV_of_the_Fermi_level_eV": -1.61, "work_function_eV": 5.13, "atoms_ang": ["Rh 1.339 0.773 2.000", "Rh 2.679 1.547 4.187", "Rh 0.001 0.002 6.354", "Rh 1.342 0.778 8.552", "Rh 2.682 1.554 10.739", "Rh 0.004 0.010 12.924", "Rh 1.344 0.785 15.104", "Rh 2.685 1.560 17.328", "Ru 4.024 2.334 19.498", "Ru 6.703 3.882 21.606", "Ru 8.043 4.655 23.660"]}, "with the buried layer": {"top_atoms_ang": ["Rh 0.014 -0.001 12.922", "Rh 1.356 0.772 15.154", "Ru 2.698 1.545 17.294", "Rh 4.038 2.318 19.410"]}}, "notes_on_the_results": {"doubts": ["The clean slab is magnetic in r²SCAN+rVV10, which may be an artefact, and the energies there include whatever of that magnetism the metal quenches."]}, "run_times": ["r²SCAN+rVV10 relaxation of a bulk metal in the DFT code, 2 runs (1 to 2 atoms): 9 to 12 s each on 8 vCPUs (AMD EPYC).", "r²SCAN+rVV10 relaxation of a clean slab (8 atoms): 145 s on 16 vCPUs (AMD EPYC).", "r²SCAN+rVV10 relaxation of whole layers, with the search for lower states, in the DFT code, 8 runs (9 to 11 atoms): 331 to 572 s each on 8 vCPUs (AMD EPYC).", "r²SCAN+rVV10 relaxation of whole layers from a shifted start, with no symmetry, in the DFT code, 4 runs (9 to 11 atoms): 103 to 365 s each on 8 vCPUs (AMD EPYC, Intel Xeon).", "PBEsol relaxation of a bulk metal in the DFT code, 2 runs (1 to 2 atoms): 8 s each on 8 vCPUs (AMD EPYC).", "PBEsol relaxation of a clean slab (8 atoms): 5 s on 16 vCPUs (AMD EPYC).", "PBEsol relaxation of whole layers, with the search for lower states, in the DFT code, 4 runs (9 to 11 atoms): 111 to 145 s each on 8 vCPUs (AMD EPYC).", "PBEsol relaxation of whole layers from a shifted start, with no symmetry, in the DFT code, 4 runs (9 to 11 atoms): 36 to 144 s each on 8 vCPUs (AMD EPYC, Intel Xeon).", "rev-vdW-DF2 relaxation of a bulk metal in the DFT code, 2 runs (1 to 2 atoms): 8 to 9 s each on 8 vCPUs (AMD EPYC).", "rev-vdW-DF2 relaxation of a clean slab (8 atoms): 6 s on 16 vCPUs (AMD EPYC).", "rev-vdW-DF2 relaxation of whole layers, with the search for lower states, in the DFT code, 4 runs (9 to 11 atoms): 111 to 164 s each on 8 vCPUs (AMD EPYC).", "rev-vdW-DF2 relaxation of whole layers from a shifted start, with no symmetry, in the DFT code, 4 runs (9 to 11 atoms): 36 to 72 s each on 8 vCPUs (AMD EPYC, Intel Xeon).", "RPBE relaxation of a bulk metal in the DFT code, 2 runs (1 to 2 atoms): 8 s each on 8 vCPUs (AMD EPYC).", "RPBE relaxation of a clean slab (8 atoms): 5 s on 16 vCPUs (AMD EPYC).", "RPBE relaxation of whole layers, with the search for lower states, in the DFT code, 4 runs (9 to 11 atoms): 117 to 161 s each on 8 vCPUs (AMD EPYC).", "RPBE relaxation of whole layers from a shifted start, with no symmetry, in the DFT code, 4 runs (9 to 11 atoms): 32 to 71 s each on 8 vCPUs (AMD EPYC, Intel Xeon).", "r²SCAN+rVV10 single point of a clean slab, with the search for lower states, in the DFT code (8 atoms): 157 s on 16 vCPUs (AMD EPYC).", "r²SCAN+rVV10 states of a free atom in the DFT code (1 atoms): 40 s on 8 vCPUs (AMD EPYC).", "PBEsol single point of a clean slab, with the search for lower states, in the DFT code (8 atoms): 37 s on 16 vCPUs (AMD EPYC).", "PBEsol states of a free atom in the DFT code (1 atoms): 14 s on 8 vCPUs (AMD EPYC).", "rev-vdW-DF2 single point of a clean slab, with the search for lower states, in the DFT code (8 atoms): 48 s on 16 vCPUs (AMD EPYC).", "rev-vdW-DF2 states of a free atom in the DFT code (1 atoms): 24 s on 8 vCPUs (AMD EPYC).", "RPBE single point of a clean slab, with the search for lower states, in the DFT code (8 atoms): 50 s on 16 vCPUs (AMD EPYC).", "RPBE states of a free atom in the DFT code (1 atoms): 16 s on 8 vCPUs (AMD EPYC)."]}